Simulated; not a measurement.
{"material": "amorphous Ge₂₃Sb₁₇Te₆₀", "family": "chalcogenide glasses", "design": {"Ge": 23, "As": 0, "Sb": 17, "Si": 0, "Ga": 0, "chalcogens": {"Te": 100}}, "nominal_atomic_percent": {"Ge": 23, "Sb": 17, "Te": 60.0}, "method": "One small cell of this glass, which a learned potential quenched from the melt. r²SCAN-D3 in the DFT code relaxed the atoms without spin, in a cell whose volume the potential had set, and HSE06 was run on the result. A gap lies between a cell's highest filled and lowest empty levels at Γ. The gap without tail states leaves about four orbitals per hundred atoms out of each band. The formation energy is from the elements' crystals, with no correction. The quench is many orders of magnitude faster than any real melt's, and the glass has no hydrogen or pores, so a deposited film may be denser or lighter. This composition may crystallise or unmix when it is really melted. In tests r²SCAN-D3 lowered the potential's resting cells by 20 to 75 meV/atom, so the potential's structures are approximate.", "check_against_measurements": "None of these values has been checked against measurements.", "atoms_in_the_cell": {"Ge": 19, "Sb": 14, "Te": 50}, "shows_crystalline_order": false, "formation_energy_ev_per_atom": 0.02, "r2scan_gap_ev": 0.6, "r2scan_gap_without_tail_states_ev": 0.881, "hse06_gap_ev": 0.823, "hse06_gap_without_tail_states_ev": 1.146, "relaxation": {"converged": true, "steps": 28, "energy_change_ev": -3.084, "largest_force_left_ev_per_angstrom": 0.054}, "structure_from_the_learned_potential": {"cubic_cell_side_angstrom": 14.007, "positions_angstrom": {"Ge": [[7.456, 11.157, 6.058], [12.13, 8.733, 8.799], [2.422, 2.733, 7.887], [5.562, 4.67, 13.77], [10.795, 12.323, 6.978], [3.21, 1.913, 1.426], [2.238, 13.46, 8.93], [12.071, 8.864, 13.152], [8.556, 2.515, 9.02], [7.932, 6.327, 3.039], [12.651, 11.932, 10.974], [1.658, 5.08, 5.376], [1.155, 9.79, 1.376], [5.493, 12.522, 11.778], [7.462, 0.14, 8.821], [2.242, 5.893, 9.181], [10.159, 8.835, 5.234], [0.888, 12.194, 2.164], [4.885, 13.551, 6.316]], "Sb": [[8.322, 3.4, 0.871], [2.03, 5.833, 0.685], [7.267, 0.684, 0.774], [13.822, 9.745, 5.083], [2.446, 2.939, 11.51], [9.92, 12.213, 13.867], [5.155, 8.846, 13.267], [1.405, 1.678, 3.775], [12.84, 1.579, 9.444], [9.019, 6.755, 11.44], [4.52, 12.095, 2.418], [10.804, 3.909, 3.919], [13.004, 5.356, 10.98], [5.818, 4.997, 9.703]], "Te": [[10.825, 13.583, 9.698], [13.862, 8.022, 2.733], [10.675, 9.908, 11.203], [10.507, 6.813, 2.928], [3.835, 10.45, 11.24], [0.894, 0.629, 6.99], [5.264, 0.841, 3.089], [10.891, 2.932, 7.561], [11.286, 1.269, 5.343], [4.702, 0.613, 8.886], [11.072, 2.948, 1.292], [6.586, 7.756, 4.726], [4.153, 4.637, 2.135], [11.713, 2.834, 11.704], [7.537, 10.131, 3.626], [3.615, 6.054, 12.287], [10.852, 9.754, 1.238], [0.895, 3.291, 13.843], [11.394, 11.169, 4.371], [7.796, 3.718, 3.712], [13.203, 0.184, 2.679], [1.193, 0.191, 11.222], [0.561, 9.577, 12.864], [9.245, 13.409, 2.367], [2.706, 13.077, 0.42], [0.12, 4.221, 3.427], [8.008, 3.957, 11.379], [6.895, 7.583, 9.736], [3.658, 3.381, 5.569], [6.631, 11.283, 13.977], [7.09, 3.977, 7.404], [7.323, 6.906, 0.523], [2.339, 12.154, 4.354], [13.196, 11.29, 7.912], [7.754, 13.806, 6.129], [5.067, 10.925, 6.986], [2.471, 7.574, 5.295], [0.309, 4.638, 7.624], [11.86, 6.275, 13.413], [3.964, 7.228, 7.605], [4.697, 1.964, 12.972], [9.261, 10.042, 7.669], [12.398, 7.548, 6.255], [10.784, 6.071, 9.291], [0.562, 7.942, 9.877], [3.652, 8.913, 1.697], [2.076, 10.862, 8.554], [7.551, 11.86, 10.152], [12.543, 13.12, 13.485], [8.916, 0.646, 12.391]]}}, "structure_relaxed_by_dft": {"cubic_cell_side_angstrom": 14.007, "positions_angstrom": {"Ge": [[7.512, 11.383, 5.93], [11.764, 8.575, 8.655], [1.798, 2.712, 8.032], [5.649, 4.769, 13.764], [11.112, 12.422, 6.826], [3.162, 1.93, 1.193], [2.341, 13.504, 8.975], [12.163, 8.654, 13.199], [8.799, 2.87, 9.167], [7.997, 6.482, 2.995], [12.958, 11.838, 11.295], [1.555, 4.939, 5.222], [0.939, 9.67, 1.502], [5.022, 12.71, 11.87], [7.447, 0.511, 8.872], [1.746, 5.839, 9.22], [10.053, 9.063, 4.999], [0.472, 12.246, 2.046], [4.988, 13.628, 6.355]], "Sb": [[8.554, 3.483, 0.887], [1.912, 5.808, 0.326], [7.421, 0.761, 0.712], [13.716, 9.571, 5.423], [2.683, 2.898, 11.298], [10.179, 11.897, 0.049], [5.133, 8.901, 13.475], [2.706, 0.477, 4.814], [12.54, 1.729, 9.598], [8.709, 6.852, 11.401], [4.387, 11.866, 2.345], [11.237, 3.933, 3.986], [12.596, 5.261, 10.823], [5.609, 5.115, 9.221]], "Te": [[11.153, 13.32, 9.796], [0.078, 7.63, 2.923], [10.831, 10.052, 11.441], [10.593, 6.5, 2.723], [4.512, 10.316, 10.667], [0.572, 0.411, 7.066], [4.994, 0.815, 2.93], [10.872, 2.583, 7.452], [12.321, 1.082, 5.016], [4.708, 0.854, 8.799], [11.161, 2.57, 1.51], [6.983, 7.989, 4.836], [3.687, 4.568, 2.184], [11.103, 2.814, 11.747], [7.76, 10.627, 3.404], [3.814, 6.12, 12.224], [11.298, 9.646, 1.413], [0.706, 3.466, 13.186], [11.818, 11.363, 4.298], [7.493, 3.949, 3.492], [0.194, 0.984, 2.904], [1.477, 0.291, 11.297], [0.711, 9.201, 12.956], [9.19, 13.249, 2.525], [2.572, 12.709, 0.37], [0.05, 4.287, 3.096], [7.456, 4.297, 11.515], [6.785, 7.651, 9.466], [3.487, 3.361, 5.971], [6.355, 11.523, 13.992], [7.282, 4.015, 7.246], [7.441, 7.444, 0.573], [2.178, 11.663, 4.404], [13.197, 11.022, 7.916], [7.76, 0.017, 6.128], [5.104, 10.992, 6.759], [2.388, 7.43, 5.163], [0.033, 4.689, 7.367], [11.637, 6.103, 13.321], [3.587, 7.152, 7.747], [4.92, 2.072, 13.04], [9.374, 10.278, 7.451], [11.996, 7.397, 6.192], [10.356, 6.066, 9.232], [0.062, 7.829, 9.93], [3.538, 8.849, 1.84], [2.22, 10.904, 9.209], [7.502, 12.459, 10.636], [12.67, 13.192, 13.772], [8.877, 0.513, 12.243]]}}, "run_times": ["a learned potential's quench at 0.5 K/ps in LAMMPS, 4 melts to a run, 4 runs (400 atoms): 5,783 to 6,894 s each on 4 vCPUs (AMD EPYC).", "a learned potential's quench of 6 small cells in LAMMPS (82 atoms): 272 s on 4 vCPUs (AMD EPYC).", "r²SCAN-D3 relaxation, 6 runs (80 to 83 atoms): 145 to 365 s each on 16 vCPUs (AMD EPYC, Intel Xeon).", "r²SCAN-D3 single point, 6 runs (80 to 83 atoms): 11 to 34 s each on 16 vCPUs (AMD EPYC, Intel Xeon).", "HSE06 single point, 6 runs (80 to 83 atoms): 31 to 51 s each on 16 vCPUs (AMD EPYC, Intel Xeon)."]}